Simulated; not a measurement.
{"series": "N replaced by 3 Cl (1/4 for each (1×1) cell), on bare (100) faces of the class: metallic nitride", "what_changes": "the material, and with it the slab's cell and thickness", "about": "These values are gathered from the members' own records, and the series may have further members that aren't given here. A pair of members is compared in the methods that have both. The methods disagree on it if two put it in opposite orders, each by more than any stated margin, and it's otherwise too close to tell if one is within that margin. Signs are counted likewise. A percentage is null where the mean size is within the margin. Agreement between methods doesn't show that they're right.", "quantities": [{"quantity": "the mean energy of N(surface) + 3 HCl(g) → 3 Cl(surface) + NH₃(g), in eV", "methods_and_checks": [{"for": ["bare HfN(100), at 2.5 per nm²", "bare NbN(100), at 2.6 per nm²", "bare TiN(100), at 2.8 per nm²", "bare VN(100), at 3.0 per nm²", "bare ZrN(100), at 2.4 per nm²"], "about": "r²SCAN+rVV10, on the lowest structures that a search on learned potentials and DFT's relaxations found. A mean or a change counts from the starting surface. RPBE and rev-vdW-DF2 are single points on the r²SCAN+rVV10 structures and lattice, and of those only rev-vdW-DF2 has dispersion. The cell keeps the untreated lattice, so a modified layer can be strained. Energies have no zero-point, thermal or spin–orbit terms, and none is a barrier. These values haven't been checked against measurements."}, {"for": ["bare cubic TaN(100), at 2.6 per nm²"], "about": "r²SCAN+rVV10, on the lowest structures that a search on learned potentials and DFT's relaxations found. A mean or a change counts from the starting surface. RPBE and rev-vdW-DF2 are single points on the r²SCAN+rVV10 structures and lattice, and of those only rev-vdW-DF2 has dispersion. The cell keeps the untreated lattice, so a modified layer can be strained. Energies have no zero-point, thermal or spin–orbit terms, and none is a barrier. These values haven't been checked against measurements. "}], "members": [{"member": "bare HfN(100), at 2.5 per nm²", "note": "The added atoms lie on the surface, and break none of its back bonds. Its own record lists a doubt.", "r²SCAN+rVV10": -4.93, "RPBE": -3.44, "rev-vdW-DF2": -4.18}, {"member": "bare NbN(100), at 2.6 per nm²", "note": "The added atoms lie on the surface, and break none of its back bonds. Its own record lists a doubt.", "r²SCAN+rVV10": -3.76, "RPBE": -2.34, "rev-vdW-DF2": -3.18}, {"member": "bare TiN(100), at 2.8 per nm²", "note": "Back bonds broken in the cell, besides those of the atoms that were exchanged: 3. Added atoms that lie beneath a neighbour: 0. Atoms other than H, N, O, S and halogens that lie over 1.2 Å from the starting places that they best match: 1 Ti (up to 5.2 Å; 1 lifted by over 1.5 Å, and at most 2.2). New bonds among the surface's own atoms: 1 Ti–N.", "r²SCAN+rVV10": -3.25, "RPBE": -1.93, "rev-vdW-DF2": -2.82}, {"member": "bare VN(100), at 3.0 per nm²", "note": "Back bonds broken in the cell, besides those of the atoms that were exchanged: 3. Added atoms that lie beneath a neighbour: 0. Atoms other than H, N, O, S and halogens that lie over 1.2 Å from the starting places that they best match: 1 V (up to 5.1 Å; 1 lifted by over 1.5 Å, and at most 2.2). New bonds among the surface's own atoms: 1 V–N. Its own record lists a doubt.", "r²SCAN+rVV10": -3.06, "RPBE": -1.44, "rev-vdW-DF2": -2.32}, {"member": "bare ZrN(100), at 2.4 per nm²", "note": "The added atoms lie on the surface, and break none of its back bonds.", "r²SCAN+rVV10": -4.45, "RPBE": -2.99, "rev-vdW-DF2": -3.83}, {"member": "bare cubic TaN(100), at 2.6 per nm²", "note": "The added atoms lie on the surface, and break none of its back bonds. Its own record lists a doubt.", "r²SCAN+rVV10": -4.7, "RPBE": -3.17, "rev-vdW-DF2": -4.09}], "agreement": {"margin": 0.03, "all methods": {"on_each_member's_sign": {"agree": 6, "disagree": 0}, "on_each_pair's_order": {"agree": 15, "disagree": 0}}, "RPBE against r²SCAN+rVV10": {"on_each_member's_sign": {"agree": 6, "disagree": 0}, "on_each_pair's_order": {"agree": 15, "disagree": 0}, "mean_difference": 1.47, "mean_absolute_difference_as_percent_of_the_mean_size": 36.6, "mean_absolute_difference_in_changes_between_members_as_percent_of_their_mean_size": 12.9}, "rev-vdW-DF2 against r²SCAN+rVV10": {"on_each_member's_sign": {"agree": 6, "disagree": 0}, "on_each_pair's_order": {"agree": 15, "disagree": 0}, "mean_difference": 0.622, "mean_absolute_difference_as_percent_of_the_mean_size": 15.4, "mean_absolute_difference_in_changes_between_members_as_percent_of_their_mean_size": 14.5}}}, {"quantity": "the change of the work function, in eV", "methods_and_checks": [{"for": ["bare HfN(100), at 2.5 per nm²", "bare NbN(100), at 2.6 per nm²", "bare ZrN(100), at 2.4 per nm²"], "about": "r²SCAN+rVV10, on the lowest structures that a search on learned potentials and DFT's relaxations found. A mean or a change counts from the starting surface. RPBE and rev-vdW-DF2 are single points on the r²SCAN+rVV10 structures and lattice, and of those only rev-vdW-DF2 has dispersion. The cell keeps the untreated lattice, so a modified layer can be strained. Energies have no zero-point, thermal or spin–orbit terms, and none is a barrier. These values haven't been checked against measurements."}, {"for": ["bare TiN(100), at 2.8 per nm²", "bare VN(100), at 3.0 per nm²"], "about": "r²SCAN+rVV10, on the lowest structures that a search on learned potentials and DFT's relaxations found. A mean or a change counts from the starting surface. RPBE and rev-vdW-DF2 are single points on the r²SCAN+rVV10 structures and lattice, and of those only rev-vdW-DF2 has dispersion. The cell keeps the untreated lattice, so a modified layer can be strained. Energies have no zero-point, thermal or spin–orbit terms, and none is a barrier. These values haven't been checked against measurements. A rebuilt layer's shift of levels depends on the structure that its search ended in, which all the methods share. In 76 such layers a second search moved it by a mean 22% (0.24 eV) in r²SCAN+rVV10, and by up to 2 eV, with a change of sign. It moved 78 plain overlayers' shifts by a mean 4%, and seven of those by 0.05 to 0.5 eV."}, {"for": ["bare cubic TaN(100), at 2.6 per nm²"], "about": "r²SCAN+rVV10, on the lowest structures that a search on learned potentials and DFT's relaxations found. A mean or a change counts from the starting surface. RPBE and rev-vdW-DF2 are single points on the r²SCAN+rVV10 structures and lattice, and of those only rev-vdW-DF2 has dispersion. The cell keeps the untreated lattice, so a modified layer can be strained. Energies have no zero-point, thermal or spin–orbit terms, and none is a barrier. These values haven't been checked against measurements. "}], "members": [{"member": "bare HfN(100), at 2.5 per nm²", "note": "Its own record lists a doubt.", "r²SCAN+rVV10": 2.69, "RPBE": 2.75, "rev-vdW-DF2": 2.45}, {"member": "bare NbN(100), at 2.6 per nm²", "note": "Its own record lists a doubt.", "r²SCAN+rVV10": 2.79, "RPBE": 2.73, "rev-vdW-DF2": 2.45}, {"member": "bare TiN(100), at 2.8 per nm²", "r²SCAN+rVV10": 1.84, "RPBE": 1.87, "rev-vdW-DF2": 1.64}, {"member": "bare VN(100), at 3.0 per nm²", "note": "Its own record lists a doubt.", "r²SCAN+rVV10": 1.66, "RPBE": 1.44, "rev-vdW-DF2": 1.21}, {"member": "bare ZrN(100), at 2.4 per nm²", "r²SCAN+rVV10": 3.03, "RPBE": 3.02, "rev-vdW-DF2": 2.72}, {"member": "bare cubic TaN(100), at 2.6 per nm²", "note": "Its own record lists a doubt.", "r²SCAN+rVV10": 2.47, "RPBE": 2.41, "rev-vdW-DF2": 2.15}], "agreement": {"margin": 0.03, "all methods": {"on_each_member's_sign": {"agree": 6, "disagree": 0}, "on_each_pair's_order": {"agree": 14, "disagree": 0, "too_close_to_tell": 1}}, "RPBE against r²SCAN+rVV10": {"on_each_member's_sign": {"agree": 6, "disagree": 0}, "on_each_pair's_order": {"agree": 14, "disagree": 0, "too_close_to_tell": 1}, "mean_difference": -0.0433, "mean_absolute_difference_as_percent_of_the_mean_size": 3.0, "mean_absolute_difference_in_changes_between_members_as_percent_of_their_mean_size": 17.3}, "rev-vdW-DF2 against r²SCAN+rVV10": {"on_each_member's_sign": {"agree": 6, "disagree": 0}, "on_each_pair's_order": {"agree": 14, "disagree": 0, "too_close_to_tell": 1}, "mean_difference": -0.31, "mean_absolute_difference_as_percent_of_the_mean_size": 12.8, "mean_absolute_difference_in_changes_between_members_as_percent_of_their_mean_size": 15.7}}}]}